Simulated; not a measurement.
{"reaction": "Ir(Me-amd)(CO) + SiH2Cl2 → Ir(Me-amd)(SiH2Cl)Cl(CO)", "what": "Oxidative addition in the gas: the metal inserts into the Si–Cl bond of SiH2Cl2.", "abbreviations": {"Me-amd": "N,N'-dimethylacetamidinate, C4H9N2"}, "about": "One reaction of two uncharged molecules in the gas. The first is a precursor for atomic layer or chemical vapour deposition, a fragment of one or the product of its earlier exchanges, and the other a co-reactant, etchant, by-product or radical that it may meet. Such reactions run where doses overlap, and are only analogues of those on a surface. The reaction was listed by rule, so the same pair may react faster in another way, and its molecules may never have been made. Each is taken as a monomer, though some, such as BH3 and many of Al's, dimerise. Formulas show which atoms are joined, and no multiple bonds.", "method": {"program": "PySCF 2.15.1, in Gaussian basis sets with density fitting. Elements beyond Kr have scalar-relativistic core potentials, and lighter ones no relativity.", "search": "The learned potential OrbMol-v2 searched each molecule's shapes, conformers and spins. It sought the path from random guesses with the bonds half made, and by drawing the free molecules together, and followed each saddle down on both sides. Isomers of one complex are taken to interconvert freely.", "structures": "The lowest few forms of each molecule and the lowest path's saddles were relaxed in ωB97X-D3(BJ), in def2-TZVP with def2-SVP on C and H. So were that path's intermediates, and the reactants' complex and the deepest one where the potential binds them by over 34 kJ/mol, in one whole spin. That functional also gave the harmonic vibrations (by finite differences), the dipoles, the Mayer bond orders and the Hirshfeld charges, whose free atoms are spherical, spin-restricted Hartree–Fock ones.", "energies": "Single points on those structures in def2-TZVPD, with no counterpoise correction. ωB97M-V is the main method, and each molecule has the spin that is lowest in it. Open shells are unrestricted, and so is a singlet saddle, pair's complex or molecule with a partly filled d shell, where ωB97X-D3(BJ) finds that lower. Those states were tested for stability only in that functional, from which the others start. The d⁰ molecules of Cr, Ru and Os were tested too, unless a doubt says otherwise, but are taken as open shells only where all four functionals prefer that by 8 kJ/mol or more, since exact exchange favours it. Other singlet molecules are restricted and untested. r²SCAN has no exact exchange, and usually puts barriers too low. Spin–orbit coupling is left out, but for the levels of free O, OH and halogen atoms, which are from separate first-order PBE0 runs in our DFT code.", "thermal_terms": "Ideal gases at 1 bar, of rigid rotors with unscaled harmonic vibrations, each in one conformer. The entropy of modes under about 100 cm⁻¹ is damped by Grimme's formula. All the methods share these terms.", "rates": "Transition-state theory from the free reactants over each saddle, with Eckart's tunnelling. That is in series with their meeting, as hard spheres 5 Å across, and with the products' parting, by detailed balance with such a meeting (or for a single product, with its falling apart at kT/h). They're forward rates, in the limit of high pressure, with any complex in a steady state. An error of 10 kJ/mol changes one eightfold at 300 °C. The shared entropies' error can be tenfold too, and isn't in the spread."}, "known_errors": ["Against measurements on small molecules, ωB97M-V missed three of our five marks. Its reaction enthalpies are off by 7 kJ/mol on average (8%) in 27 cases with no transition metal, which passed, and by 20 (24%) in 14 with one, which missed. Its 16 rates of abstraction are off threefold on average, which passed. Its 12 other rates are off twentyfold, and their changes between like cases by 106%, which missed. The worst are its only two of transition metals: Ti(NMe2)4 with NH3 is ten million times too slow, for no known reason, and Fe(CO)4 with H2, which changes spin, 20,000 times too fast. Its 20 activation energies are off by 7 kJ/mol (42%), which missed. In that order CCSD(T), which lacks that Ti case, is off by 6%, 16%, elevenfold, eightfold and 21%. Four more cases have no calculated rate. Nearly all the rates are of silanes and germanes, and none is of Mo, W, Ru, Rh or Ir, nor of an exchange between centres, a silylation, an addition to an oxo or a transfer of O.", "In 47 random cases with a rate, most of them small, a separate search from other random starts gave one over ten times higher in 1 (2%), by 300,000 times, and over ten times lower in 2.", "DFT refines only the potential's lowest saddle for a stage, unless that fails. "], "molecules": {"Ir(Me-amd)(CO)": {"spin": "singlet", "charges_e": ["Ir +0.06"], "dipole_D": 4.71, "symmetry_number": 1}, "SiH2Cl2": {"spin": "singlet", "reacting_bonds": ["Si–Cl 2.04 Å, order 1.18"], "charges_e": ["Si +0.35"], "dipole_D": 1.23, "symmetry_number": 2}, "Ir(Me-amd)(SiH2Cl)Cl(CO)": {"spin": "singlet", "reacting_bonds": ["Ir–Si 2.27 Å, order 1.09", "Ir–Cl 2.31 Å, order 0.84"], "charges_e": ["Ir +0.18"], "dipole_D": 6.76, "symmetry_number": 1}}, "the_parted_bond_in_the_product": "Si–Cl 3.59 Å, order 0.04", "reaction_enthalpy_at_298_K_kJ_mol": {"ωB97M-V": -206.9, "PW6B95-D3(BJ)": -202.3, "PBE0-D3(BJ)": -214.2, "r²SCAN-D4": -217.2, "range": "14.9 kJ/mol, 7% of their mean size", "signs": "agree"}, "of_which_zero_point_kJ_mol": 4.2, "reaction_entropy_at_298_K_J_mol_K": -185.4, "ωB97M-V_reaction_free_energy_at_1_bar_kJ_mol": {"100 °C": -136.9, "200 °C": -117.5, "300 °C": -98.1, "400 °C": -78.9}, "paths": [{"whole_spin": "singlet", "tries": 80, "path": "The lowest found. A lower one may exist.", "stages": [{"no_barrier": "On the potential the free reactants can fall together into the product with no barrier. ωB97X-D3(BJ) single points at 19 places on that approach, from +4 to -244 kJ/mol over those molecules in their lowest spins, show none over 4 kJ/mol, though one between two of them wouldn't show, and that functional and basis tend to bind more than ωB97M-V does."}], "lowest_complexes_found": [{"what": "the reactants' complex", "enthalpy_over_the_free_reactants_at_298_K_kJ_mol": {"ωB97M-V": -23.3, "PW6B95-D3(BJ)": -23.0, "PBE0-D3(BJ)": -20.6, "r²SCAN-D4": -19.0, "range": "4.3 kJ/mol, 20% of their mean size", "signs": "agree"}, "entropy_at_298_K_J_mol_K": -177.3, "parting": ["Si–Cl 2.04 Å, order 1.15"], "forming": ["Ir–Si 3.82 Å, order 0.00", "Ir–Cl 3.90 Å, order 0.00"], "charge_on_the_first_reactants_atoms_e": 0.08}]}], "rates": {"no_saddle": "The methods enter only by the reaction's free energy, so their agreement says nothing of the rate's error.", "°C": [100, 200, 300, 400], "log10_rate_constant_cm3_per_molecule_and_s": {"hard spheres": [-9.6, -9.5, -9.5, -9.5]}, "ωB97M-V_log10_chance_per_collision": [0.0, 0.0, 0.0, 0.0], "ωB97M-V_limited_at_300_°C_by": "the reactants' meeting, so this is only a ceiling, and the need to line up can make the real rate far lower"}, "doubts": ["A single product has to lose its energy in collisions, so at a reactor's low pressure the rate can be far lower, or the product may fall apart in another way."], "run_times": ["search over shapes, conformers and spins, with the learned potential OrbMol-v2, 3 runs (5 to 23 atoms): 13 to 176 s each on 4 vCPUs (AMD EPYC, Intel Xeon).", "ωB97X-D3(BJ) relaxations and vibrations, and single points in four functionals, in PySCF (18 atoms): 2,534 s on 8 vCPUs (AMD EPYC).", "ωB97X-D3(BJ) relaxations and vibrations, and single points in four functionals, in PySCF (5 atoms): 66 s on 4 vCPUs (AMD EPYC).", "ωB97X-D3(BJ) relaxations and vibrations, and single points in four functionals, in PySCF (23 atoms): 5,009 s on 16 vCPUs (AMD EPYC).", "search for a reaction's path, with the learned potential OrbMol-v2 (23 atoms): 582 s on 16 vCPUs (AMD EPYC).", "ωB97X-D3(BJ) single points along a path, in PySCF (23 atoms): 1,148 s on 16 vCPUs (AMD EPYC).", "ωB97X-D3(BJ) relaxation of a complex, its vibrations, and single points in four functionals, in PySCF (23 atoms): 3,696 s on 16 vCPUs (AMD EPYC)."]}